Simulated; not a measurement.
{"material": "amorphous Ge₂₁Se₆₀S₁₉", "family": "chalcogenide glasses", "design": {"Ge": 21, "As": 0, "Sb": 0, "Si": 0, "Ga": 0, "chalcogens": {"Se": 76, "S": 24}}, "nominal_atomic_percent": {"Ge": 21, "Se": 60.04, "S": 18.96}, "method": "One small cell of this glass, which a learned potential quenched from the melt. r²SCAN-D3 in the DFT code relaxed the atoms without spin, in a cell whose volume the potential had set, and HSE06 was run on the result. A gap lies between a cell's highest filled and lowest empty levels at Γ. The gap without tail states leaves about four orbitals per hundred atoms out of each band. The formation energy is from the elements' crystals, with no correction. The quench is many orders of magnitude faster than any real melt's, and the glass has no hydrogen or pores, so a deposited film may be denser or lighter. This composition may crystallise or unmix when it is really melted. In tests r²SCAN-D3 lowered the potential's resting cells by 20 to 75 meV/atom, so the potential's structures are approximate.", "check_against_measurements": "None of these values has been checked against measurements.", "atoms_in_the_cell": {"Ge": 17, "S": 15, "Se": 48}, "shows_crystalline_order": false, "formation_energy_ev_per_atom": -0.117, "r2scan_gap_ev": 1.634, "r2scan_gap_without_tail_states_ev": 1.962, "hse06_gap_ev": 2.287, "hse06_gap_without_tail_states_ev": 2.617, "relaxation": {"converged": true, "steps": 34, "energy_change_ev": -3.501, "largest_force_left_ev_per_angstrom": 0.059}, "structure_from_the_learned_potential": {"cubic_cell_side_angstrom": 13.691, "positions_angstrom": {"Ge": [[5.679, 12.012, 2.588], [9.572, 0.254, 8.837], [13.186, 11.632, 0.747], [9.483, 8.367, 8.099], [12.063, 5.097, 5.098], [8.53, 0.301, 1.005], [1.204, 3.144, 10.937], [5.257, 1.515, 1.092], [11.369, 0.406, 12.635], [3.254, 10.901, 10.609], [5.34, 10.527, 12.871], [7.743, 11.03, 10.073], [0.511, 9.804, 12.27], [1.544, 4.757, 3.676], [7.03, 6.756, 7.198], [11.528, 2.359, 10.167], [4.413, 6.307, 4.367]], "S": [[13.221, 3.65, 9.536], [9.854, 12.703, 13.413], [4.071, 7.937, 5.885], [3.431, 7.216, 2.551], [6.152, 13.038, 5.915], [2.345, 5.667, 1.77], [12.138, 10.462, 12.834], [2.074, 2.549, 0.584], [12.397, 6.931, 1.05], [3.931, 2.769, 13.446], [6.297, 2.697, 2.687], [11.522, 7.659, 7.402], [6.612, 6.073, 3.945], [1.043, 10.923, 10.402], [2.857, 1.64, 7.764]], "Se": [[11.326, 5.055, 1.611], [1.649, 10.657, 0.471], [12.453, 11.348, 2.969], [7.2, 4.896, 5.708], [4.012, 8.938, 11.685], [1.614, 0.804, 11.053], [7.966, 12.615, 2.84], [3.138, 4.09, 9.859], [6.107, 9.984, 8.68], [6.791, 0.749, 13.175], [9.809, 2.597, 8.564], [11.696, 13.556, 10.205], [9.631, 12.939, 6.675], [4.169, 11.327, 8.451], [13.27, 0.273, 0.34], [1.731, 10.447, 4.825], [7.549, 13.41, 9.935], [3.922, 13.511, 2.029], [4.256, 12.486, 12.06], [8.104, 8.617, 6.183], [1.331, 0.352, 8.753], [5.267, 11.34, 4.886], [0.8, 3.968, 13.144], [5.989, 5.008, 12.028], [11.211, 5.467, 7.309], [7.629, 10.309, 12.349], [11.971, 12.953, 6.525], [3.468, 4.222, 4.945], [10.279, 5.663, 3.628], [6.129, 5.604, 0.546], [0.373, 2.756, 3.174], [5.058, 1.162, 5.263], [10.781, 2.69, 12.376], [8.275, 6.649, 9.202], [9.692, 2.153, 1.901], [4.694, 6.874, 7.707], [0.739, 12.321, 3.834], [1.1, 10.715, 7.076], [3.789, 5.696, 11.441], [9.925, 10.289, 9.426], [0.922, 7.489, 11.949], [0.263, 6.464, 4.726], [7.805, 3.733, 1.425], [5.218, 9.966, 1.485], [12.593, 2.775, 5.021], [12.425, 10.684, 6.947], [2.823, 0.607, 5.815], [12.468, 6.655, 12.551]]}}, "structure_relaxed_by_dft": {"cubic_cell_side_angstrom": 13.691, "positions_angstrom": {"Ge": [[5.754, 12.348, 3.045], [9.581, 13.41, 8.933], [13.156, 11.815, 0.735], [9.656, 8.2, 8.246], [12.084, 5.377, 4.713], [8.687, 0.271, 1.375], [1.287, 2.886, 10.615], [5.408, 1.736, 1.066], [11.25, 0.965, 0.044], [3.45, 10.589, 11.063], [5.556, 10.493, 13.373], [7.855, 10.63, 10.521], [0.584, 9.724, 12.663], [1.603, 4.908, 3.324], [7.215, 6.725, 7.109], [11.453, 1.782, 10.197], [4.353, 6.525, 4.373]], "S": [[13.137, 2.98, 9.348], [10.0, 12.791, 13.673], [4.122, 8.163, 5.892], [3.454, 7.334, 2.458], [5.932, 13.258, 6.521], [2.839, 5.572, 1.567], [12.176, 10.427, 12.958], [2.281, 2.147, 0.127], [11.01, 7.306, 0.338], [4.191, 2.636, 13.1], [6.178, 3.378, 2.348], [11.776, 7.493, 7.835], [6.561, 6.29, 3.992], [1.261, 10.613, 10.698], [1.445, 1.389, 7.169]], "Se": [[11.012, 5.213, 1.222], [1.61, 10.809, 0.809], [12.212, 12.031, 2.895], [7.31, 4.917, 5.563], [4.111, 8.793, 12.479], [2.589, 0.864, 10.473], [7.946, 13.146, 3.437], [2.564, 4.522, 9.398], [6.233, 9.26, 9.444], [7.051, 0.702, 13.446], [9.693, 2.081, 8.632], [11.578, 13.106, 10.191], [9.524, 12.393, 6.781], [4.479, 10.69, 8.914], [13.481, 0.306, 13.501], [1.469, 10.398, 4.385], [7.547, 12.941, 10.05], [4.092, 0.198, 2.289], [4.476, 12.336, 12.347], [8.391, 8.601, 6.265], [1.4, 13.519, 8.745], [5.054, 11.721, 5.243], [0.975, 3.637, 12.89], [5.705, 5.384, 11.188], [11.384, 5.486, 7.031], [7.839, 10.175, 12.875], [11.726, 12.743, 6.186], [3.249, 4.557, 5.025], [10.139, 5.615, 3.33], [6.315, 6.055, 13.349], [0.36, 2.928, 2.918], [4.976, 1.531, 5.951], [10.726, 2.705, 12.245], [8.387, 6.41, 9.157], [10.306, 1.881, 2.035], [4.858, 6.962, 7.596], [0.645, 12.51, 3.768], [0.94, 10.429, 6.7], [3.387, 5.947, 11.028], [10.048, 9.88, 9.888], [0.704, 7.359, 12.736], [0.152, 6.72, 3.905], [7.446, 4.349, 0.805], [5.545, 10.21, 2.045], [12.894, 3.132, 4.961], [12.335, 10.433, 6.651], [2.785, 0.906, 5.5], [12.116, 6.982, 12.207]]}}, "run_times": ["a learned potential's quench at 0.5 K/ps in LAMMPS, 4 melts to a run, 4 runs (400 to 401 atoms): 4,556 to 4,657 s each on 4 vCPUs (AMD EPYC, Intel Xeon).", "a learned potential's quench of 6 small cells in LAMMPS (80 atoms): 283 s on 4 vCPUs (Intel Xeon).", "r²SCAN-D3 relaxation, 6 runs (78 to 80 atoms): 217 to 515 s each on 16 vCPUs (AMD EPYC, Intel Xeon).", "r²SCAN-D3 single point, 6 runs (78 to 80 atoms): 9 to 36 s each on 16 vCPUs (AMD EPYC, Intel Xeon).", "HSE06 single point, 6 runs (78 to 80 atoms): 28 to 117 s each on 16 vCPUs (AMD EPYC, Intel Xeon)."]}